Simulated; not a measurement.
{"formula": "KLaSiTe4", "space_group": "P2_1", "property": "effective masses", "method": {"name": "r²SCAN+rVV10 without spin–orbit coupling or phonons, as the bare bands' conductivity masses, averaged over each edge's carriers at 300 K", "program": "The DFT code and BoltzTraP2 26.3.1", "known_error": "In our tests against HSE06 with spin–orbit coupling, r²SCAN's mean masses were 8% off for the electrons of 12 semiconductors and 13% off for the holes of nine, which were mostly too light."}, "notes": ["A carrier's mass is the harmonic mean over directions.", "The distance to the next band is the least at one k-point, among the states within 0.1 eV of the edge.", "Spin–orbit coupling on its heavy atoms can change the masses markedly.", "Coordinates of k are in the reciprocal axes of the conventional cell.", "The remaining notes are on the crystal's structure and ground state.", "The gap in r²SCAN+rVV10 is typically 20 to 30% too narrow, by our tests.", "With spin–orbit coupling a gap in r²SCAN+rVV10 is usually too narrow, so it needn't be nearer the real one than the gap without."], "values": {"electron_mass_mₑ": 1.1, "electron_masses_by_direction_mₑ": {"along b": 0.53, "at 4° from a": 1.5, "at 4° from the normal to the ab plane": 9.9}, "electron_density_of_states_mass_mₑ": 2.4, "effective_density_of_conduction_states_at_300_K_per_cm3": 9.4e+19, "conduction_bottom_at": "zone-boundary point k = (0.5, 0, 0)", "distance_to_the_next_conduction_band_eV": 0.19, "hole_mass_mₑ": 0.65, "hole_masses_by_direction_mₑ": {"along b": 0.25, "at 8° from the normal to the bc plane": 2.4, "at 8° from c": 7.2}, "hole_density_of_states_mass_mₑ": 1.4, "effective_density_of_valence_states_at_300_K_per_cm3": 4.2e+19, "valence_top_at": "Γ", "distance_to_the_next_valence_band_eV": 0.1}, "structure": {"cell": {"a": 7.313, "b": 7.621, "c": 9.412, "beta": 107.9}, "sites": [["K", "2a", 0.2486, 0, 0.0608], ["La", "2a", 0.2305, -0.0014, 0.5545], ["Si", "2a", 0.217, 0.4621, 0.3151], ["Te", "2a", 0.0161, 0.7363, 0.275], ["Te", "2a", 0.0346, 0.7242, 0.741], ["Te", "2a", 0.4129, 0.456, 0.1413], ["Te", "2a", 0.4169, 0.4105, 0.5812]], "relaxed_in": "r²SCAN+rVV10", "starting_structure": "a guess, made by putting other elements into another crystal's structure, and relaxing or resizing it with learned potentials"}, "ground_state": {"method": "r²SCAN+rVV10", "program": "dft", "energy_above_hull_meV_per_atom": 0, "magnetic_order": "none"}, "run_times": {"this_property": ["r²SCAN+rVV10 single point with band energies, 6 runs (14 atoms, 24 k-points): from 17 s (bands at 39 k-points) to 2.9 min (bands at 320 k-points) on 16 vCPUs (Intel Xeon), summing to 7.8 min.", "BoltzTraP2, band interpolation and Boltzmann transport (14 atoms, 7 bands, 749 irreducible k-points): 19 s on 4 vCPUs (Intel Xeon).", "Together these used 2.1 vCPU-hours."]}}